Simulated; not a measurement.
{"material": "P6₃/mmc Li₃P(10-11) on I4/mmm Bi₂O₂Se(112)", "family": "junctions of semiconductors and insulators", "design": {"substrate": "Bi2O2Se", "film": "Li3P", "fit": 1}, "method": "One abrupt interface between two stoichiometric slabs in vacuum, at 0 K, with the film strained to the substrate. Indices are on the axes of each space group's standard setting. Each crystal was relaxed beforehand in r²SCAN+rVV10 in VASP. The learned potential PET-MAD ranked its faces and endings, and with D3 chose the arrangement, and but for magnetic metals and some other magnets set the film's thinning and inner displacements and each slab's far face, which DFT holds as they are. r²SCAN+rVV10 in our DFT code (PAW, 480 eV, dipole correction) relaxed up to 6 Å on each side of the interface, and the same atoms of each slab alone, for up to three pairs of endings. The values are those of the pair with the highest work of separation less the cost of its two cuts, which is the potential's less what the bare slabs gain in DFT. Band edges are those of the unstrained bulk crystals in HSE06, plus any spin–orbit shift, lined up by the atoms' potentials in each slab's middle, and followed to the interface along any field there. The spin–orbit shifts of Bi₂O₂Se are HSE06's own, on that build. They're how far the whole zone's edges move, against the mean potential, when the coupling is turned on.", "check_against_measurements": {"summary": "The valence offsets were compared with published measurements on 103 pairs, whatever face was measured, and the conduction offsets on 40, many of them derived from measured gaps. They were 0.91 and 0.93 eV off (root mean square). Half of the valence offsets were within 0.38 eV, but 19 missed by over 1 eV, and the worst by 3.9 eV. Sorted afterwards, those with a face that is said to be made neutral by a partly filled plane, or with a warning of a field, did no better than predicting no change, and those with a gap of over 6 eV were about 1.2 eV off. The work and the dipole are unchecked. About a fifth of the library was added after this comparison: most of its magnets, ordered alloys and semimetals, every crystal of over 24 atoms, and those with Pr, Nd or a noble gas.", "properties": {"valence offset": {"bar": "missed, with a mean error in a change of 0.92 eV, against a bar of 0.35 and 1.76 for predicting no change", "least_change_taken_as_resolved": "0.95 eV"}, "conduction offset": {"bar": "missed, with a mean error in a change of 0.70 eV, against a bar of 0.35 and 1.42 for predicting no change", "least_change_taken_as_resolved": "0.95 eV"}}}, "known_limit": "Our DFT code often warns that a k-mesh, which is shifted off Γ, lacks the crystal's symmetry. For 107 bulk crystals with that warning, the HSE06 gaps were within 0.1 eV of VASP's. Its effect on the slabs is untested.", "warnings": ["Nothing tests how far the two crystals would react in time, or whether this interface could be grown. Other faces, endings or oxygen contents can give very different values."], "caution": "Some of these results are doubtful; see the notes after them.", "substrate": {"formula": "Bi2O2Se", "space_group": "I4/mmm", "lattice_lengths_A": [3.884, 3.884, 12.224], "face": "(112)", "cells_in_the_ending": 1, "outer_planes_before_relaxing": "Bi, O₂Se at 0.7 Å, Bi at 1.5 Å, Bi at 2.5 Å", "on_the_relaxed_bare_face": "each element's outermost atom lies at a depth of 0.0 Å for Bi, 0.3 Å for O and 0.4 Å for Se", "hse06_gap_eV": 0.86, "r2scan_rvv10_gap_without_spin_orbit_coupling_eV": 0.85, "spin_orbit_coupling_included": true, "bare_ionisation_energy_eV": 5.27, "bare_electron_affinity_eV": 4.41}, "film": {"formula": "Li3P", "space_group": "P6_3/mmc", "lattice_lengths_A": [4.221, 4.221, 7.534], "face": "(10-11)", "cells_in_the_ending": 1, "outer_planes_before_relaxing": "Li, Li₂ at 0.5 Å, P at 1.1 Å, P at 1.6 Å", "on_the_relaxed_bare_face": "each element's outermost atom lies at a depth of 0.0 Å for Li and 0.9 Å for P", "note": "The lattice lengths are the unstrained crystal's, and the bare levels the strained film's.", "hse06_gap_eV": 1.28, "r2scan_rvv10_gap_without_spin_orbit_coupling_eV": 1.05, "spin_orbit_coupling_included": false, "bare_ionisation_energy_eV": 3.5, "bare_electron_affinity_eV": 2.21}, "fit": "2 cells of Li₃P(10-11) on 2 of Bi₂O₂Se(112), with [11-2-3] along [3-1-1], in 73.6 Å² and 202 atoms; the film is strained by +4.9% and −0.8% in the plane and −0.6% along its normal", "values": {"valence_offset_eV": 0.95, "conduction_offset_eV": 1.38, "work_of_separation_J_per_m2": 1.29, "shortest_distance_across_A": 1.85, "interface_dipole_eV": -0.82, "alignment": "a broken gap (type III), with the lower conduction edge in Bi₂O₂Se and the higher valence edge in Li₃P"}, "standard_errors": {"work_of_separation_J_per_m2": 0.02, "valence_offset_eV": 0.2, "conduction_offset_eV": 0.2, "interface_dipole_eV": 0.2, "shortest_distance_across_A": 0.03}, "definitions": {"valence_offset_eV": "The film's valence edge less the substrate's.", "conduction_offset_eV": "The film's conduction edge less the substrate's.", "work_of_separation_J_per_m2": "The energy to part the interface into two relaxed slabs, with the film still strained.", "shortest_distance_across_A": "The shortest distance between an atom of the substrate and one of the film.", "interface_dipole_eV": "How far joining raises the film's levels against the substrate's, from where a common vacuum level puts them.", "standard_errors": "Rough allowances for tied endings, a field in a slab, charge in r²SCAN's bands or a semimetal's gap on the k-mesh. They aren't statistical, and leave out the method's own error."}, "search": ["the learned potential PET-MAD, with D3's dispersion, relaxed 48 placings of 3 pairs of endings, and has a work of separation of 1.42 J/m² for this one", "Bi₂O₂Se ends, before relaxing and in one cell of its face, in Bi, O₂Se at 0.7 Å, Bi at 1.5 Å, Bi at 2.5 Å", "Li₃P ends, before relaxing and in one cell of its face, in Li, Li₂ at 0.5 Å, P at 1.1 Å, P at 1.6 Å"], "other_endings": null, "bonding": "shortest distance across 1.85 Å (Li–O, the film's atom first); contacts within 1.17 times their covalent radii and 0.7 Å of both atoms' shortest: Li–O 6.8 per nm² at 1.85–2.02 Å, Li–Se 4.1 per nm² at 2.54–2.63 Å, P–Bi 2.7 per nm² at 2.65–2.66 Å, Li–Bi 2.7 per nm² at 2.96–3.09 Å", "structure": {"cell_A": [[5.494, 6.701, 0.0], [-5.494, 6.701, 0.0], [0.0, 0.0, 57.6]], "symbols": "Bi O O Se Bi Bi O O Se Bi Bi O O Se Bi Bi O O Se Bi Bi O O Se Bi Bi O O Se Bi Bi O O Se Bi Bi O O Se Bi Bi O O Se Bi Bi O O Se Bi Bi O O Se Bi Bi O O Se Bi Bi O O Se Bi Bi O O Se Bi Bi O O Se Bi Bi O O Se Bi Bi O O Se Bi Bi O O Se Bi Li Li Li P P Li Li Li Li Li Li P P Li Li Li Li Li Li P P Li Li Li Li Li Li P P Li Li Li Li Li Li P P Li Li Li Li Li Li P P Li Li Li Li Li Li P P Li Li Li Li Li Li P P Li Li Li Li Li Li P P Li Li Li Li Li Li P P Li Li Li Li Li Li P P Li Li Li Li Li Li P P Li Li Li Li Li Li P P Li Li Li Li Li Li P P Li Li Li", "substrate_atoms": 90, "positions_from_the_learned_potential_A": [[-2.75, 7.5, 6.71], [4.05, 5.79, 7.04], [1.43, 5.79, 7.04], [-0.01, 8.93, 7.07], [2.74, 4.15, 7.68], [-0.0, 13.01, 8.63], [1.4, 4.52, 9.45], [-1.4, 11.22, 9.45], [-2.75, 7.88, 9.43], [0.0, 9.56, 10.13], [2.75, 5.12, 11.23], [-1.37, 10.11, 11.96], [1.37, 3.41, 11.96], [0.0, 6.76, 11.96], [-2.75, 8.39, 12.7], [0.0, 10.69, 13.73], [1.37, 2.28, 14.47], [-1.37, 8.98, 14.47], [2.75, 5.63, 14.47], [0.0, 7.27, 15.2], [-2.75, 9.57, 16.24], [-1.37, 7.85, 16.97], [-4.12, 7.85, 16.97], [0.0, 11.2, 16.97], [2.75, 6.14, 17.71], [0.0, 8.44, 18.74], [-4.12, 6.73, 19.48], [-1.37, 6.73, 19.48], [2.75, 3.38, 19.48], [0.0, 11.72, 20.22], [-2.75, 7.32, 21.25], [4.12, 5.6, 21.98], [1.37, 5.6, 21.98], [0.0, 8.95, 21.98], [2.75, 3.87, 22.75], [0.05, 12.88, 23.71], [1.37, 4.47, 24.47], [-1.38, 11.13, 24.6], [-2.8, 7.77, 24.36], [0.2, 9.4, 25.08], [2.74, 4.96, 26.3], [-1.56, 10.27, 27.58], [1.41, 3.31, 26.89], [0.05, 0.13, 27.2], [-2.47, 8.29, 27.56], [2.74, 7.5, 6.71], [-1.44, 5.79, 7.04], [-4.06, 5.79, 7.04], [-0.01, 2.23, 7.07], [-2.75, 4.15, 7.68], [-0.0, 6.31, 8.63], [1.4, 11.22, 9.45], [-1.4, 4.52, 9.45], [2.75, 7.88, 9.43], [0.0, 2.85, 10.13], [-2.75, 5.12, 11.23], [-1.37, 3.41, 11.96], [1.37, 10.11, 11.96], [-0.0, 0.05, 11.96], [2.75, 8.39, 12.7], [-0.0, 3.99, 13.73], [1.37, 8.98, 14.47], [-1.37, 2.28, 14.47], [-2.75, 5.63, 14.47], [-0.0, 0.57, 15.2], [2.75, 9.57, 16.24], [4.12, 7.85, 16.97], [1.37, 7.85, 16.97], [-0.0, 4.5, 16.97], [-2.75, 6.14, 17.71], [-0.0, 1.74, 18.74], [1.37, 6.73, 19.48], [4.12, 6.73, 19.48], [-2.75, 3.38, 19.48], [0.0, 5.01, 20.22], [2.75, 7.32, 21.25], [-1.37, 5.6, 21.98], [-4.12, 5.6, 21.98], [0.0, 2.25, 21.98], [-2.67, 3.84, 22.63], [0.03, 6.15, 23.74], [1.41, 11.18, 24.45], [-1.36, 4.45, 24.47], [2.67, 7.9, 24.41], [0.05, 2.67, 25.32], [-2.68, 4.99, 26.16], [-1.4, 3.38, 27.01], [1.36, 10.13, 26.97], [0.02, 6.82, 26.94], [2.65, 8.47, 27.69], [1.95, 10.44, 50.89], [0.42, 6.8, 50.59], [-0.2, 3.61, 50.81], [2.84, 5.91, 49.97], [-1.71, 5.18, 49.72], [1.99, 7.98, 49.0], [1.14, 4.61, 48.86], [1.89, 10.59, 48.36], [-0.87, 3.22, 48.08], [2.79, 5.94, 47.36], [-0.9, 5.85, 47.4], [2.89, 8.6, 46.79], [0.95, 4.55, 46.32], [1.91, 10.59, 45.75], [1.0, 7.24, 45.76], [-0.86, 3.22, 45.21], [-0.87, 5.9, 44.68], [2.77, 8.58, 44.13], [1.86, 5.23, 44.14], [-2.69, 4.53, 43.56], [0.91, 7.22, 43.06], [-0.9, 3.18, 42.48], [0.93, 9.88, 42.49], [-0.92, 5.85, 41.95], [1.81, 5.19, 41.41], [-2.78, 4.51, 40.86], [1.79, 7.86, 40.87], [-0.01, 3.81, 40.29], [0.84, 9.86, 39.79], [-0.96, 5.81, 39.21], [-1.88, 2.46, 39.22], [1.76, 5.13, 38.68], [1.75, 7.82, 38.14], [-0.1, 3.79, 37.59], [1.73, 10.49, 37.6], [-0.07, 6.44, 37.02], [-1.97, 2.44, 36.52], [1.72, 5.09, 35.95], [-1.94, 5.09, 35.95], [1.7, 7.77, 35.41], [1.68, 10.45, 34.87], [-0.17, 6.42, 34.33], [-1.08, 3.07, 34.34], [2.64, 5.78, 33.8], [-2.04, 5.1, 33.27], [1.54, 7.67, 32.58], [0.78, 4.42, 32.73], [1.69, 10.48, 31.96], [-1.01, 3.06, 31.42], [2.64, 5.79, 31.1], [-1.21, 5.62, 31.01], [2.51, 8.41, 30.36], [0.82, 4.5, 30.27], [0.07, 10.91, 28.14], [0.45, 6.78, 29.44], [0.07, 3.89, 28.13], [4.7, 7.09, 50.89], [-2.33, 10.15, 50.59], [-2.95, 6.96, 50.81], [0.1, 9.26, 49.97], [1.03, 1.83, 49.72], [-0.75, 11.33, 49.0], [-1.6, 7.96, 48.86], [4.64, 7.24, 48.36], [-3.62, 6.57, 48.08], [0.05, 9.3, 47.36], [1.85, 2.5, 47.4], [0.14, 11.95, 46.79], [-1.8, 7.9, 46.32], [4.66, 7.24, 45.75], [-1.75, 10.59, 45.76], [-3.6, 6.57, 45.21], [1.88, 2.55, 44.68], [0.03, 11.93, 44.13], [-0.89, 8.58, 44.14], [0.06, 1.17, 43.56], [-1.84, 10.57, 43.06], [-3.64, 6.53, 42.48], [3.68, 6.53, 42.49], [1.83, 2.5, 41.95], [-0.93, 8.54, 41.41], [-0.04, 1.16, 40.86], [-0.95, 11.21, 40.87], [-2.75, 7.16, 40.29], [3.59, 6.51, 39.79], [1.78, 2.46, 39.21], [-4.62, 5.81, 39.22], [-0.99, 8.48, 38.68], [-1.0, 11.17, 38.14], [-2.85, 7.14, 37.59], [4.48, 7.14, 37.6], [-2.82, 9.79, 37.02], [-4.72, 5.79, 36.52], [-1.03, 8.44, 35.95], [0.8, 1.74, 35.95], [-1.05, 11.12, 35.41], [4.43, 7.1, 34.87], [-2.91, 9.77, 34.33], [-3.83, 6.42, 34.34], [-0.12, 9.06, 33.76], [0.72, 1.74, 33.31], [-1.09, 11.05, 32.72], [-1.93, 7.73, 32.73], [4.45, 7.01, 32.25], [-3.91, 6.47, 31.79], [-0.18, 9.2, 30.91], [1.64, 2.45, 31.13], [-0.18, 11.78, 30.65], [-2.14, 7.74, 30.14], [4.55, 7.06, 29.51], [-2.23, 10.59, 29.44], [-3.97, 6.19, 29.28]], "relaxed_positions_A": [[-2.75, 7.5, 6.71], [4.05, 5.79, 7.04], [1.43, 5.79, 7.04], [-0.01, 8.93, 7.07], [2.74, 4.15, 7.68], [-0.0, 13.01, 8.63], [1.4, 4.52, 9.45], [-1.4, 11.22, 9.45], [-2.75, 7.88, 9.43], [0.0, 9.56, 10.13], [2.75, 5.12, 11.23], [-1.37, 10.11, 11.96], [1.37, 3.41, 11.96], [0.0, 6.76, 11.96], [-2.75, 8.39, 12.7], [0.0, 10.69, 13.73], [1.37, 2.28, 14.47], [-1.37, 8.98, 14.47], [2.75, 5.63, 14.47], [0.0, 7.27, 15.2], [-2.75, 9.57, 16.24], [-1.37, 7.85, 16.97], [-4.12, 7.85, 16.97], [0.0, 11.2, 16.97], [2.75, 6.14, 17.71], [0.0, 8.44, 18.74], [-4.12, 6.73, 19.48], [-1.37, 6.73, 19.48], [2.75, 3.38, 19.48], [0.0, 11.72, 20.22], [-2.75, 7.32, 21.25], [4.12, 5.6, 21.98], [1.37, 5.6, 21.98], [0.0, 8.95, 21.98], [2.76, 3.89, 22.78], [0.07, 12.9, 23.7], [1.36, 4.48, 24.48], [-1.4, 11.14, 24.61], [-2.82, 7.75, 24.34], [0.21, 9.43, 25.14], [2.74, 4.98, 26.31], [-1.56, 10.29, 27.58], [1.4, 3.33, 26.9], [0.04, 0.15, 27.22], [-2.47, 8.31, 27.58], [2.74, 7.5, 6.71], [-1.44, 5.79, 7.04], [-4.06, 5.79, 7.04], [-0.01, 2.23, 7.07], [-2.75, 4.15, 7.68], [-0.0, 6.31, 8.63], [1.4, 11.22, 9.45], [-1.4, 4.52, 9.45], [2.75, 7.88, 9.43], [0.0, 2.85, 10.13], [-2.75, 5.12, 11.23], [-1.37, 3.41, 11.96], [1.37, 10.11, 11.96], [0.0, 0.05, 11.96], [2.75, 8.39, 12.7], [0.0, 3.99, 13.73], [1.37, 8.98, 14.47], [-1.37, 2.28, 14.47], [-2.75, 5.63, 14.47], [0.0, 0.57, 15.2], [2.75, 9.57, 16.24], [4.12, 7.85, 16.97], [1.37, 7.85, 16.97], [0.0, 4.5, 16.97], [-2.75, 6.14, 17.71], [0.0, 1.74, 18.74], [1.37, 6.73, 19.48], [4.12, 6.73, 19.48], [-2.75, 3.38, 19.48], [0.0, 5.01, 20.22], [2.75, 7.32, 21.25], [-1.37, 5.6, 21.98], [-4.12, 5.6, 21.98], [0.0, 2.25, 21.98], [-2.67, 3.86, 22.67], [0.03, 6.17, 23.74], [1.4, 11.19, 24.46], [-1.38, 4.46, 24.49], [2.64, 7.91, 24.41], [0.05, 2.7, 25.34], [-2.67, 5.01, 26.18], [-1.4, 3.38, 27.03], [1.35, 10.14, 26.98], [-0.0, 6.81, 26.93], [2.66, 8.46, 27.71], [1.98, 10.49, 50.95], [0.45, 6.85, 50.65], [-0.17, 3.66, 50.87], [2.87, 5.96, 50.02], [-1.69, 5.23, 49.78], [2.02, 8.03, 49.06], [1.17, 4.66, 48.92], [1.92, 10.64, 48.42], [-0.84, 3.27, 48.13], [2.82, 5.99, 47.42], [-0.87, 5.9, 47.46], [2.92, 8.65, 46.85], [0.98, 4.6, 46.38], [1.94, 10.64, 45.81], [1.03, 7.29, 45.81], [-0.83, 3.27, 45.27], [-0.84, 5.95, 44.73], [2.8, 8.62, 44.19], [1.89, 5.27, 44.2], [-2.66, 4.57, 43.62], [0.93, 7.27, 43.12], [-0.87, 3.23, 42.54], [0.96, 9.93, 42.55], [-0.89, 5.9, 42.0], [1.84, 5.24, 41.47], [-2.75, 4.56, 40.92], [1.82, 7.91, 40.93], [0.02, 3.86, 40.35], [0.87, 9.91, 39.85], [-0.93, 5.86, 39.27], [-1.85, 2.51, 39.28], [1.79, 5.18, 38.74], [1.78, 7.87, 38.2], [-0.07, 3.84, 37.65], [1.76, 10.54, 37.66], [-0.04, 6.49, 37.08], [-1.94, 2.49, 36.58], [1.75, 5.14, 36.0], [-1.91, 5.14, 36.01], [1.73, 7.82, 35.47], [1.71, 10.5, 34.93], [-0.14, 6.47, 34.39], [-1.05, 3.12, 34.39], [2.66, 5.81, 33.83], [-2.03, 5.14, 33.3], [1.62, 7.74, 32.67], [0.79, 4.45, 32.75], [1.69, 10.52, 32.03], [-0.99, 3.05, 31.44], [2.62, 5.79, 31.17], [-1.21, 5.62, 31.04], [2.52, 8.42, 30.37], [0.83, 4.49, 30.29], [0.07, 10.93, 28.16], [0.46, 6.77, 29.45], [0.07, 3.89, 28.14], [4.73, 7.14, 50.95], [-2.3, 10.2, 50.65], [-2.92, 7.01, 50.87], [0.13, 9.31, 50.02], [1.06, 1.88, 49.78], [-0.72, 11.38, 49.06], [-1.58, 8.01, 48.92], [4.67, 7.29, 48.42], [-3.59, 6.62, 48.13], [0.08, 9.34, 47.42], [1.88, 2.55, 47.46], [0.17, 12.0, 46.85], [-1.77, 7.95, 46.38], [4.69, 7.29, 45.81], [-1.72, 10.64, 45.81], [-3.57, 6.62, 45.27], [1.91, 2.6, 44.73], [0.06, 11.97, 44.19], [-0.86, 8.62, 44.2], [0.09, 1.22, 43.62], [-1.81, 10.62, 43.12], [-3.61, 6.58, 42.54], [3.71, 6.58, 42.55], [1.86, 2.55, 42.0], [-0.9, 8.59, 41.47], [-0.01, 1.21, 40.92], [-0.92, 11.26, 40.93], [-2.72, 7.21, 40.35], [3.62, 6.56, 39.85], [1.81, 2.51, 39.27], [-4.6, 5.86, 39.28], [-0.96, 8.53, 38.74], [-0.97, 11.22, 38.2], [-2.82, 7.19, 37.65], [4.51, 7.19, 37.66], [-2.79, 9.84, 37.08], [-4.69, 5.84, 36.58], [-1.0, 8.49, 36.0], [0.83, 1.79, 36.01], [-1.02, 11.17, 35.47], [4.46, 7.15, 34.93], [-2.88, 9.82, 34.39], [-3.8, 6.47, 34.39], [-0.09, 9.1, 33.8], [0.73, 1.77, 33.33], [-1.08, 11.06, 32.76], [-1.91, 7.75, 32.78], [4.49, 7.0, 32.3], [-3.9, 6.48, 31.84], [-0.16, 9.21, 30.93], [1.63, 2.44, 31.14], [-0.17, 11.79, 30.67], [-2.11, 7.75, 30.15], [4.5, 7.02, 29.53], [-2.23, 10.61, 29.46], [-3.99, 6.24, 29.3]], "largest_force_eV_per_A": 0.023}, "notes_on_the_results": {"warnings": ["In r²SCAN's narrower gaps the two crystals' bands overlap, so charge that passes between them may make the offsets too small.", "The joined cell has rearranged, moving an atom of Li in Li₃P by 2.1 Å, and another search could end elsewhere.", "The crystals have begun to react or mix, and the values include that. These atoms have lost at least half of their shortest bonds to their own crystal, and are bonded to the other: 1 Li of Li₃P (from P to O).", "The comparison with measurements had no search of the whole zone, and took every spin–orbit shift from r²SCAN, so it doesn't test how the edges of Bi₂O₂Se are found here.", "Another pair of endings ties with the first, in this ranking or in the potential's alone, so its values could have come first."], "why_null": "Values of other_endings that aren't known to be sound are left out."}, "run_times": ["structure search with the learned potential PET-MAD and D3 (202 atoms): 564 s on 16 vCPUs (AMD EPYC).", "r²SCAN+rVV10 potentials and edges of a bulk crystal in our DFT code, 2 runs (5 to 8 atoms): 4 to 5 s each on 16 vCPUs (AMD EPYC).", "HSE06 band edges of a bulk crystal in our DFT code, 2 runs (5 to 8 atoms): 5 to 6 s each on 16 vCPUs (AMD EPYC).", "r²SCAN+rVV10 relaxation of a slab in our DFT code, 7 runs (90 to 202 atoms): 55 to 578 s each on 16 vCPUs (Intel Xeon).", "r²SCAN+rVV10 single point of a slab in our DFT code, 6 runs (90 to 202 atoms): 60 to 526 s each on 16 vCPUs (Intel Xeon).", "r²SCAN+rVV10 single point of a slab in our DFT code (202 atoms): 244 s on 60 vCPUs (Intel Xeon).", "HSE06 band edges of Bi₂O₂Se, at listed points and over the zone, in our DFT code (5 atoms): 14 s on 16 vCPUs (AMD EPYC).", "HSE06 band edges of Bi₂O₂Se over the zone, without and with spin–orbit coupling, each started from r²SCAN, in our DFT code (5 atoms): 34 s on 16 vCPUs (Intel Xeon).", "HSE06 band edges of Li₃P, at listed points and over the zone, in our DFT code (8 atoms): 10 s on 16 vCPUs (Intel Xeon)."]}